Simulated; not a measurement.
{"material": "Pnnm CuSe₂(010) on Cm ScAl₃N₄(010) [wurtzite (11-20)]", "family": "metals on semiconductors and insulators", "design": {"substrate": "ScAl3N4", "film": "CuSe2", "fit": 1}, "method": "One abrupt interface between two stoichiometric slabs in vacuum, at 0 K, with the film strained to the substrate. Indices are on the axes of each space group's standard setting. Each crystal was relaxed beforehand in r²SCAN+rVV10 in VASP. The learned potential PET-MAD ranked its faces and endings, and with D3 chose the arrangement, and but for magnetic metals and some other magnets set the film's thinning and inner displacements and each slab's far face, which DFT holds as they are. r²SCAN+rVV10 in our DFT code (PAW, 480 eV, dipole correction) relaxed up to 6 Å on each side of the interface, and the same atoms of each slab alone, for up to three pairs of endings. The values are those of the pair with the highest work of separation less the cost of its two cuts, which is the potential's less what the bare slabs gain in DFT. Band edges are those of the unstrained bulk crystals in HSE06, plus any spin–orbit shift from r²SCAN in VASP, lined up by the atoms' potentials in each slab's middle, and followed to the interface along any field there.", "check_against_measurements": {"summary": "The barriers were compared with published measurements on 249 pairs, whatever face was measured and with a pair's two barriers related by its measured gap, and were 0.45 eV off for electrons and 0.53 for holes (root mean square), with the largest misses on wide gaps. Their differences between two substrates under one metal beat predicting none, though for electrons only narrowly without the gaps of over 5 eV, but those between two metals on one substrate didn't: they were 0.44 eV off against 0.38, though 70% of those measured at 0.2 eV or more had the right sign. The works were compared with those of 62 pairs, mostly from liquid drops on ceramics or glass and then raised by 28% (the median by which the solid metals' calculated surface energies exceed their liquids' measured surface tensions), and were 0.76 J/m² too high on average, most of all on nitrides, SiC and diamond, and their differences were worse than predicting none (1.04 against 0.54 J/m²). The dipole is unchecked. Where two metals' barriers were calculated to differ by 0.65 eV or more, the measured difference was typically a third of that, so a ranking of metals is the calculation's, and may not hold in real contacts. The 25 electron barriers that were calculated at 0.6 eV or less, with 1.5 eV or more for holes, were 0.5 eV too low on average. About a fifth of the library was added after this comparison: most of its magnets, ordered alloys and semimetals, every crystal of over 24 atoms, and those with Pr, Nd or a noble gas. Eleven electron barriers with those metals, seven of them Cr's, were then 0.77 eV off, or 0.43 without Cr on BN, which was 2.2 eV too low. Three more were stopped unfinished.", "properties": {"electron barrier": {"bar": "missed, with an error in a change of substrate of 0.63 eV, against a bar of 0.40 and 1.31 for predicting no change", "least_change_taken_as_resolved": "0.65 eV"}, "hole barrier": {"bar": "missed, with an error in a change of substrate of 0.80 eV, against a bar of 0.40 and 1.71 for predicting no change", "least_change_taken_as_resolved": "0.8 eV"}}, "failed": {"a barrier's change between two metals on one substrate": "an error of 0.44 eV, against a bar of 0.40 and 0.38 for predicting no change", "work of separation": "an error in a change of 1.04 J/m², against a bar of 0.45 and 0.54 for predicting no change"}}, "known_limit": "Against measurements of liquid metals on crystals with a gap, this method's works of separation did worse than predicting no change. They are those of ideal, clean faces, and can be many times the measured ones, above all on diamond, SiC and nitrides. Our DFT code often warns that a k-mesh, which is shifted off Γ, lacks the crystal's symmetry. For 107 bulk crystals with that warning, the HSE06 gaps were within 0.1 eV of VASP's. Its effect on the slabs is untested.", "warnings": ["ScAl₃N₄ is a small ordered cell, which stands for a crystal whose mixed atoms are usually disordered. Its gap and band edges may differ from a random one's by a few tenths of an eV.", "Nothing tests how far the two crystals would react in time, or whether this interface could be grown. Other faces, endings or oxygen contents can give very different values."], "caution": "Some of these results are doubtful; see the notes after them.", "substrate": {"formula": "ScAl3N4", "space_group": "Cm", "lattice_lengths_A": [11.554, 3.202, 5.592], "face": "(010)", "cells_in_the_ending": 1, "outer_planes_before_relaxing": "ScAl₃N₄, ScAl₃N₄ at 1.6 Å", "on_the_relaxed_bare_face": "each element's outermost atom lies at a depth of 0.0 Å for Sc, 0.1 Å for N and 0.4 Å for Al", "hse06_gap_eV": 5.04, "r2scan_rvv10_gap_without_spin_orbit_coupling_eV": 4.23, "spin_orbit_coupling_included": false, "bare_ionisation_energy_eV": 6.02, "bare_electron_affinity_eV": 0.98}, "film": {"formula": "CuSe2", "space_group": "Pnnm", "lattice_lengths_A": [5.006, 6.195, 3.737], "face": "(010)", "cells_in_the_ending": 1, "outer_planes_before_relaxing": "Se, Cu at 0.7 Å, Se at 1.4 Å", "on_the_relaxed_bare_face": "each element's outermost atom lies at a depth of 0.0 Å for Se and 0.9 Å for Cu", "note": "The lattice lengths are the unstrained crystal's, and the bare levels the strained film's.", "bare_work_function_eV": 5.22}, "fit": "6 cells of CuSe₂(010) on 2 of ScAl₃N₄(010), with [100] along [101], in 113.1 Å² and 264 atoms; the film is strained by +1.0% and −0.2% in the plane and −0.2% along its normal", "values": {"electron_barrier_eV": 3.08, "hole_barrier_eV": 1.96, "work_of_separation_J_per_m2": 0.77, "shortest_distance_across_A": 1.97, "interface_dipole_eV": 1.16}, "standard_errors": {}, "definitions": {"electron_barrier_eV": "The substrate's conduction edge less the Fermi level.", "hole_barrier_eV": "The Fermi level less the substrate's valence edge.", "work_of_separation_J_per_m2": "The energy to part the interface into two relaxed slabs, with the film still strained.", "shortest_distance_across_A": "The shortest distance between an atom of the substrate and one of the film.", "interface_dipole_eV": "How far joining raises the film's levels against the substrate's, from where a common vacuum level puts them."}, "search": ["the learned potential PET-MAD, with D3's dispersion, relaxed 32 placings, and has a work of separation of 0.81 J/m² for this one", "ScAl₃N₄ ends, before relaxing and in one cell of its face, in ScAl₃N₄, ScAl₃N₄ at 1.6 Å", "CuSe₂ ends, before relaxing and in one cell of its face, in Se, Cu at 0.7 Å, Se at 1.4 Å", "ScAl₃N₄'s indices are on its ordered cell's axes, and its (010) is the (11-20) face of its parent wurtzite"], "other_endings": [], "bonding": "shortest distance across 1.97 Å (Se–N, the film's atom first); contacts within 1.17 times their covalent radii and 0.7 Å of both atoms' shortest: Se–N 1.8 per nm² at 1.97–1.99 Å, Cu–N 0.9 per nm² at 2.08 Å, Se–Al 4.4 per nm² at 2.49–2.57 Å, Cu–Al 0.9 per nm² at 2.75 Å, Se–Sc 0.9 per nm² at 2.80 Å, Cu–Sc 1.8 per nm² at 3.02–3.23 Å", "structure": {"cell_A": [[0.0, 10.111, 0.0], [-11.184, 0.0, 0.0], [0.0, 0.0, 44.8]], "symbols": "Sc Al Al Al N N N N Sc Al Al Al N N N N Sc Al Al Al N N N N Sc Al Al Al N N N N Sc Al Al Al N N N N Sc Al Al Al N N N N Sc Al Al Al N N N N Sc Al Al Al N N N N Sc Al Al Al N N N N Sc Al Al Al N N N N Sc Al Al Al N N N N Sc Al Al Al N N N N Sc Al Al Al N N N N Sc Al Al Al N N N N Sc Al Al Al N N N N Sc Al Al Al N N N N Sc Al Al Al N N N N Sc Al Al Al N N N N Sc Al Al Al N N N N Sc Al Al Al N N N N Sc Al Al Al N N N N Sc Al Al Al N N N N Sc Al Al Al N N N N Sc Al Al Al N N N N Se Cu Se Se Cu Se Se Cu Se Se Cu Se Se Cu Se Se Cu Se Se Cu Se Se Cu Se Se Cu Se Se Cu Se Se Cu Se Se Cu Se Se Cu Se Se Cu Se Se Cu Se Se Cu Se Se Cu Se Se Cu Se Se Cu Se Se Cu Se Se Cu Se Se Cu Se Se Cu Se Se Cu Se", "substrate_atoms": 192, "positions_from_the_learned_potential_A": [[-2.88, 4.99, 7.09], [-1.11, 2.71, 7.67], [-2.58, 0.13, 7.54], [-1.18, 7.66, 7.58], [-0.95, 4.47, 7.37], [-2.73, 1.93, 7.46], [-1.04, 9.41, 7.17], [-2.81, 6.93, 7.45], [-5.57, 10.06, 8.77], [-3.72, 7.6, 8.91], [-5.61, 5.1, 8.86], [-3.76, 2.55, 8.91], [-3.59, 9.51, 8.9], [-5.59, 7.06, 8.92], [-3.86, 4.41, 8.78], [-5.59, 2.03, 8.96], [-2.82, 5.04, 10.44], [-0.91, 2.62, 10.55], [-2.75, 0.04, 10.51], [-0.96, 7.6, 10.54], [-0.82, 4.52, 10.51], [-2.77, 2.01, 10.52], [-1.01, 9.48, 10.44], [-2.81, 7.12, 10.53], [-5.59, 10.11, 12.1], [-3.69, 7.68, 12.1], [-5.56, 5.11, 12.1], [-3.73, 2.54, 12.1], [-3.59, 9.58, 12.1], [-5.55, 7.07, 12.1], [-3.83, 4.41, 12.1], [-5.59, 2.08, 12.1], [-2.79, 5.05, 13.7], [-0.89, 2.63, 13.7], [-2.76, 0.05, 13.7], [-0.93, 7.6, 13.7], [-0.8, 4.53, 13.7], [-2.76, 2.01, 13.7], [-1.04, 9.47, 13.7], [-2.79, 7.13, 13.7], [-5.59, 10.11, 15.3], [-3.69, 7.68, 15.3], [-5.56, 5.11, 15.3], [-3.73, 2.54, 15.3], [-3.59, 9.58, 15.3], [-5.55, 7.07, 15.3], [-3.83, 4.41, 15.3], [-5.59, 2.08, 15.3], [-2.79, 5.05, 16.9], [-0.89, 2.63, 16.9], [-2.76, 0.05, 16.9], [-0.93, 7.6, 16.9], [-0.8, 4.53, 16.9], [-2.76, 2.01, 16.9], [-1.04, 9.47, 16.9], [-2.79, 7.13, 16.9], [-5.59, 10.11, 18.5], [-3.69, 7.68, 18.5], [-5.56, 5.11, 18.5], [-3.73, 2.54, 18.5], [-3.59, 9.58, 18.5], [-5.55, 7.07, 18.5], [-3.83, 4.41, 18.5], [-5.59, 2.08, 18.5], [-2.8, 5.04, 20.11], [-0.9, 2.61, 20.06], [-2.76, 0.05, 20.09], [-0.94, 7.62, 20.08], [-0.81, 4.52, 20.07], [-2.77, 2.01, 20.08], [-1.02, 9.49, 20.15], [-2.8, 7.12, 20.07], [-5.63, 10.05, 21.83], [-3.72, 7.67, 21.63], [-5.56, 5.1, 21.66], [-3.77, 2.54, 21.64], [-3.64, 9.57, 21.65], [-5.59, 7.08, 21.71], [-3.84, 4.41, 21.74], [-5.61, 2.02, 21.67], [-2.79, 5.03, 23.37], [-0.95, 2.54, 23.17], [-2.85, 0.01, 23.28], [-1.0, 7.59, 23.24], [-0.86, 4.43, 23.2], [-2.81, 1.97, 23.21], [-1.14, 9.43, 23.42], [-2.84, 7.09, 23.21], [-5.7, 0.04, 25.27], [-3.74, 7.75, 24.68], [-5.45, 4.95, 24.72], [-3.72, 2.52, 24.73], [-3.87, 9.57, 24.74], [-5.48, 6.86, 24.8], [-3.74, 4.36, 25.02], [-5.56, 2.08, 24.79], [-8.47, 4.99, 7.09], [-6.7, 2.71, 7.67], [-8.17, 0.13, 7.54], [-6.78, 7.66, 7.58], [-6.54, 4.47, 7.37], [-8.33, 1.93, 7.46], [-6.63, 9.41, 7.17], [-8.4, 6.93, 7.45], [-11.16, 10.06, 8.77], [-9.32, 7.6, 8.91], [-0.02, 5.1, 8.86], [-9.35, 2.55, 8.91], [-9.18, 9.51, 8.9], [-11.18, 7.06, 8.92], [-9.46, 4.41, 8.78], [-11.18, 2.03, 8.96], [-8.41, 5.04, 10.44], [-6.5, 2.62, 10.55], [-8.34, 0.04, 10.51], [-6.55, 7.6, 10.54], [-6.41, 4.52, 10.51], [-8.36, 2.01, 10.52], [-6.6, 9.48, 10.44], [-8.4, 7.12, 10.53], [-11.18, 10.11, 12.1], [-9.28, 7.68, 12.1], [-11.15, 5.11, 12.1], [-9.32, 2.54, 12.1], [-9.19, 9.58, 12.1], [-11.14, 7.07, 12.1], [-9.43, 4.41, 12.1], [-11.18, 2.08, 12.1], [-8.39, 5.05, 13.7], [-6.48, 2.63, 13.7], [-8.35, 0.05, 13.7], [-6.53, 7.6, 13.7], [-6.39, 4.53, 13.7], [-8.35, 2.01, 13.7], [-6.63, 9.47, 13.7], [-8.39, 7.13, 13.7], [-11.18, 10.11, 15.3], [-9.28, 7.68, 15.3], [-11.15, 5.11, 15.3], [-9.32, 2.54, 15.3], [-9.19, 9.58, 15.3], [-11.14, 7.07, 15.3], [-9.43, 4.41, 15.3], [-11.18, 2.08, 15.3], [-8.39, 5.05, 16.9], [-6.48, 2.63, 16.9], [-8.35, 0.05, 16.9], [-6.53, 7.6, 16.9], [-6.39, 4.53, 16.9], [-8.35, 2.01, 16.9], [-6.63, 9.47, 16.9], [-8.39, 7.13, 16.9], [-11.18, 10.11, 18.5], [-9.28, 7.68, 18.5], [-11.15, 5.11, 18.5], [-9.32, 2.54, 18.5], [-9.19, 9.58, 18.5], [-11.14, 7.07, 18.5], [-9.43, 4.41, 18.5], [-11.18, 2.08, 18.5], [-8.39, 5.04, 20.12], [-6.49, 2.6, 20.08], [-8.35, 0.04, 20.11], [-6.54, 7.62, 20.09], [-6.4, 4.52, 20.08], [-8.35, 2.01, 20.09], [-6.61, 9.48, 20.14], [-8.38, 7.12, 20.08], [-0.01, 10.09, 21.83], [-9.29, 7.66, 21.66], [-11.15, 5.1, 21.65], [-9.35, 2.53, 21.66], [-9.18, 9.56, 21.69], [-11.16, 7.06, 21.64], [-9.42, 4.41, 21.76], [-0.01, 2.04, 21.6], [-8.4, 5.0, 23.44], [-6.54, 2.59, 23.21], [-8.43, 0.01, 23.36], [-6.59, 7.61, 23.3], [-6.41, 4.48, 23.22], [-8.36, 1.99, 23.28], [-6.67, 9.46, 23.55], [-8.39, 7.08, 23.28], [-0.18, 10.09, 25.14], [-9.55, 7.72, 24.63], [-11.06, 5.12, 24.6], [-9.56, 2.53, 24.66], [-9.48, 9.53, 24.75], [-11.18, 6.9, 24.61], [-9.5, 4.33, 24.99], [-0.03, 1.84, 24.54], [-4.19, 5.07, 37.71], [-6.05, 6.44, 36.8], [-4.19, 8.13, 36.45], [-6.05, 5.52, 34.53], [-4.19, 8.99, 33.91], [-6.05, 7.43, 33.17], [-4.18, 4.83, 31.37], [-6.02, 6.46, 30.84], [-4.2, 7.98, 30.08], [-6.01, 5.61, 28.17], [-4.27, 8.85, 27.76], [-6.23, 7.41, 26.51], [-4.19, 0.01, 37.71], [-6.05, 1.39, 36.8], [-4.19, 3.07, 36.45], [-6.05, 0.46, 34.53], [-4.19, 3.94, 33.91], [-6.05, 2.37, 33.17], [-4.18, 9.93, 31.41], [-5.98, 1.4, 30.72], [-4.22, 2.98, 29.94], [-6.01, 0.33, 28.01], [-4.14, 4.29, 27.06], [-6.24, 3.21, 26.28], [-7.92, 5.07, 37.71], [-9.78, 6.44, 36.8], [-7.91, 8.13, 36.45], [-9.78, 5.52, 34.53], [-7.92, 8.99, 33.91], [-9.78, 7.43, 33.17], [-7.86, 4.89, 31.5], [-9.79, 6.5, 30.8], [-7.88, 8.03, 30.2], [-9.86, 5.73, 28.4], [-7.97, 9.19, 28.1], [-9.64, 7.77, 27.18], [-7.92, 0.01, 37.71], [-9.78, 1.39, 36.8], [-7.91, 3.07, 36.45], [-9.78, 0.46, 34.53], [-7.92, 3.94, 33.91], [-9.78, 2.37, 33.17], [-7.85, 9.97, 31.5], [-9.79, 1.47, 30.8], [-7.82, 3.0, 30.12], [-9.8, 0.67, 28.43], [-7.98, 4.25, 28.06], [-9.61, 2.68, 27.16], [-0.46, 5.07, 37.71], [-2.33, 6.44, 36.8], [-0.46, 8.13, 36.45], [-2.32, 5.52, 34.53], [-0.46, 8.99, 33.91], [-2.32, 7.43, 33.17], [-0.51, 4.92, 31.45], [-2.35, 6.46, 30.73], [-0.51, 8.07, 30.14], [-2.31, 5.51, 28.03], [-0.43, 9.04, 27.94], [-2.43, 7.58, 26.83], [-0.46, 0.01, 37.71], [-2.33, 1.39, 36.8], [-0.46, 3.07, 36.45], [-2.32, 0.46, 34.53], [-0.46, 3.94, 33.91], [-2.32, 2.37, 33.17], [-0.52, 9.99, 31.49], [-2.37, 1.42, 30.68], [-0.51, 3.03, 30.07], [-2.35, 0.4, 28.19], [-0.46, 3.94, 27.76], [-2.37, 2.35, 26.86]], "relaxed_positions_A": [[-2.88, 4.99, 7.09], [-1.11, 2.71, 7.67], [-2.58, 0.13, 7.54], [-1.18, 7.66, 7.58], [-0.95, 4.47, 7.37], [-2.73, 1.93, 7.46], [-1.04, 9.41, 7.17], [-2.81, 6.93, 7.45], [-5.57, 10.06, 8.77], [-3.72, 7.6, 8.91], [-5.61, 5.1, 8.86], [-3.76, 2.55, 8.91], [-3.59, 9.51, 8.9], [-5.59, 7.06, 8.92], [-3.86, 4.41, 8.78], [-5.59, 2.03, 8.96], [-2.82, 5.04, 10.44], [-0.91, 2.62, 10.55], [-2.75, 0.04, 10.51], [-0.96, 7.6, 10.54], [-0.82, 4.52, 10.51], [-2.77, 2.01, 10.52], [-1.01, 9.48, 10.44], [-2.81, 7.12, 10.53], [-5.59, 10.11, 12.1], [-3.69, 7.68, 12.1], [-5.56, 5.11, 12.1], [-3.73, 2.54, 12.1], [-3.59, 9.58, 12.1], [-5.55, 7.07, 12.1], [-3.83, 4.41, 12.1], [-5.59, 2.08, 12.1], [-2.79, 5.05, 13.7], [-0.89, 2.63, 13.7], [-2.76, 0.05, 13.7], [-0.93, 7.6, 13.7], [-0.8, 4.53, 13.7], [-2.76, 2.01, 13.7], [-1.04, 9.47, 13.7], [-2.79, 7.13, 13.7], [-5.59, 10.11, 15.3], [-3.69, 7.68, 15.3], [-5.56, 5.11, 15.3], [-3.73, 2.54, 15.3], [-3.59, 9.58, 15.3], [-5.55, 7.07, 15.3], [-3.83, 4.41, 15.3], [-5.59, 2.08, 15.3], [-2.79, 5.05, 16.9], [-0.89, 2.63, 16.9], [-2.76, 0.05, 16.9], [-0.93, 7.6, 16.9], [-0.8, 4.53, 16.9], [-2.76, 2.01, 16.9], [-1.04, 9.47, 16.9], [-2.79, 7.13, 16.9], [-5.59, 10.11, 18.5], [-3.69, 7.68, 18.5], [-5.56, 5.11, 18.5], [-3.73, 2.54, 18.5], [-3.59, 9.58, 18.5], [-5.55, 7.07, 18.5], [-3.83, 4.41, 18.5], [-5.59, 2.08, 18.5], [-2.8, 5.04, 20.12], [-0.9, 2.61, 20.06], [-2.76, 0.06, 20.09], [-0.94, 7.62, 20.08], [-0.81, 4.52, 20.08], [-2.77, 2.02, 20.08], [-1.02, 9.5, 20.15], [-2.8, 7.11, 20.08], [-5.63, 10.05, 21.84], [-3.72, 7.68, 21.64], [-5.57, 5.12, 21.67], [-3.78, 2.54, 21.65], [-3.64, 9.57, 21.64], [-5.59, 7.09, 21.73], [-3.85, 4.42, 21.74], [-5.61, 2.02, 21.67], [-2.79, 5.02, 23.38], [-0.95, 2.54, 23.17], [-2.85, 0.02, 23.27], [-1.01, 7.59, 23.24], [-0.86, 4.43, 23.2], [-2.81, 1.97, 23.21], [-1.15, 9.43, 23.43], [-2.85, 7.08, 23.21], [-5.72, 0.03, 25.25], [-3.74, 7.75, 24.68], [-5.46, 4.96, 24.73], [-3.71, 2.51, 24.74], [-3.9, 9.57, 24.71], [-5.49, 6.88, 24.84], [-3.76, 4.35, 25.03], [-5.56, 2.07, 24.79], [-8.47, 4.99, 7.09], [-6.7, 2.71, 7.67], [-8.17, 0.13, 7.54], [-6.78, 7.66, 7.58], [-6.54, 4.47, 7.37], [-8.33, 1.93, 7.46], [-6.63, 9.41, 7.17], [-8.4, 6.93, 7.45], [-11.16, 10.06, 8.77], [-9.32, 7.6, 8.91], [-0.02, 5.1, 8.86], [-9.35, 2.55, 8.91], [-9.18, 9.51, 8.9], [-11.18, 7.06, 8.92], [-9.46, 4.41, 8.78], [-11.18, 2.03, 8.96], [-8.41, 5.04, 10.44], [-6.5, 2.62, 10.55], [-8.34, 0.04, 10.51], [-6.55, 7.6, 10.54], [-6.41, 4.52, 10.51], [-8.36, 2.01, 10.52], [-6.6, 9.48, 10.44], [-8.4, 7.12, 10.53], [-11.18, 10.11, 12.1], [-9.28, 7.68, 12.1], [-11.15, 5.11, 12.1], [-9.32, 2.54, 12.1], [-9.19, 9.58, 12.1], [-11.14, 7.07, 12.1], [-9.43, 4.41, 12.1], [-11.18, 2.08, 12.1], [-8.39, 5.05, 13.7], [-6.48, 2.63, 13.7], [-8.35, 0.05, 13.7], [-6.53, 7.6, 13.7], [-6.39, 4.53, 13.7], [-8.35, 2.01, 13.7], [-6.63, 9.47, 13.7], [-8.39, 7.13, 13.7], [-11.18, 10.11, 15.3], [-9.28, 7.68, 15.3], [-11.15, 5.11, 15.3], [-9.32, 2.54, 15.3], [-9.19, 9.58, 15.3], [-11.14, 7.07, 15.3], [-9.43, 4.41, 15.3], [-11.18, 2.08, 15.3], [-8.39, 5.05, 16.9], [-6.48, 2.63, 16.9], [-8.35, 0.05, 16.9], [-6.53, 7.6, 16.9], [-6.39, 4.53, 16.9], [-8.35, 2.01, 16.9], [-6.63, 9.47, 16.9], [-8.39, 7.13, 16.9], [-11.18, 10.11, 18.5], [-9.28, 7.68, 18.5], [-11.15, 5.11, 18.5], [-9.32, 2.54, 18.5], [-9.19, 9.58, 18.5], [-11.14, 7.07, 18.5], [-9.43, 4.41, 18.5], [-11.18, 2.08, 18.5], [-8.4, 5.03, 20.13], [-6.49, 2.6, 20.08], [-8.35, 0.05, 20.11], [-6.54, 7.62, 20.09], [-6.4, 4.52, 20.09], [-8.35, 2.02, 20.1], [-6.61, 9.49, 20.15], [-8.38, 7.11, 20.09], [-0.01, 10.08, 21.84], [-9.29, 7.66, 21.66], [-11.16, 5.11, 21.66], [-9.36, 2.54, 21.67], [-9.18, 9.56, 21.69], [-11.17, 7.07, 21.64], [-9.42, 4.42, 21.77], [-0.01, 2.03, 21.6], [-8.41, 5.0, 23.45], [-6.53, 2.59, 23.21], [-8.44, 0.02, 23.36], [-6.6, 7.62, 23.32], [-6.41, 4.48, 23.23], [-8.36, 1.99, 23.28], [-6.69, 9.47, 23.55], [-8.4, 7.08, 23.29], [-0.19, 10.09, 25.15], [-9.57, 7.71, 24.63], [-11.07, 5.12, 24.62], [-9.57, 2.52, 24.66], [-9.49, 9.52, 24.74], [-11.19, 6.89, 24.61], [-9.51, 4.32, 25.0], [-0.03, 1.84, 24.54], [-4.19, 5.05, 37.79], [-6.05, 6.43, 36.88], [-4.19, 8.11, 36.53], [-6.05, 5.5, 34.61], [-4.19, 8.98, 33.98], [-6.05, 7.41, 33.25], [-4.18, 4.82, 31.43], [-6.03, 6.45, 30.93], [-4.18, 7.95, 30.13], [-6.01, 5.51, 28.19], [-4.19, 8.84, 27.78], [-6.08, 7.47, 26.62], [-4.19, -0.01, 37.79], [-6.05, 1.37, 36.88], [-4.19, 3.06, 36.53], [-6.05, 0.44, 34.61], [-4.19, 3.92, 33.98], [-6.05, 2.36, 33.25], [-4.18, 9.92, 31.44], [-6.02, 1.39, 30.91], [-4.23, 2.92, 30.05], [-5.96, 0.29, 28.03], [-4.17, 4.29, 27.07], [-6.23, 3.18, 26.3], [-7.92, 5.05, 37.79], [-9.78, 6.43, 36.88], [-7.92, 8.11, 36.53], [-9.78, 5.5, 34.61], [-7.92, 8.98, 33.98], [-9.78, 7.41, 33.25], [-7.85, 4.86, 31.56], [-9.77, 6.46, 30.87], [-7.89, 8.01, 30.23], [-9.85, 5.71, 28.44], [-7.94, 9.19, 28.1], [-9.61, 7.73, 27.19], [-7.92, -0.01, 37.79], [-9.78, 1.37, 36.88], [-7.92, 3.06, 36.53], [-9.78, 0.44, 34.61], [-7.92, 3.92, 33.98], [-9.78, 2.36, 33.25], [-7.87, 9.94, 31.56], [-9.79, 1.43, 30.87], [-7.84, 2.96, 30.17], [-9.78, 0.65, 28.47], [-7.98, 4.21, 28.09], [-9.61, 2.66, 27.17], [-0.46, 5.05, 37.79], [-2.33, 6.43, 36.88], [-0.46, 8.11, 36.53], [-2.32, 5.5, 34.61], [-0.46, 8.98, 33.98], [-2.32, 7.41, 33.25], [-0.51, 4.92, 31.49], [-2.33, 6.47, 30.88], [-0.5, 8.07, 30.18], [-2.33, 5.46, 28.01], [-0.36, 9.03, 27.97], [-2.38, 7.54, 26.85], [-0.46, -0.01, 37.79], [-2.33, 1.37, 36.88], [-0.46, 3.06, 36.53], [-2.32, 0.44, 34.61], [-0.46, 3.92, 33.98], [-2.32, 2.36, 33.25], [-0.53, 10.0, 31.52], [-2.37, 1.43, 30.81], [-0.52, 3.02, 30.11], [-2.31, 0.34, 28.13], [-0.45, 3.93, 27.82], [-2.44, 2.39, 26.92]], "largest_force_eV_per_A": 0.037}, "notes_on_the_results": {"warnings": ["The crystals have begun to react or mix, and the values include that. These atoms have lost at least half of their shortest bonds to their own crystal, and are bonded to the other: 1 Se of CuSe₂ (from Cu to Sc)."]}, "run_times": ["structure search with the learned potential PET-MAD and D3 (264 atoms): 862 s on 16 vCPUs (AMD EPYC).", "r²SCAN+rVV10 potentials and edges of a bulk crystal in our DFT code (8 atoms): 4 s on 16 vCPUs (AMD EPYC).", "HSE06 band edges of a bulk crystal in our DFT code (8 atoms): 8 s on 16 vCPUs (AMD EPYC).", "r²SCAN+rVV10 relaxation of a slab in our DFT code, 3 runs (72 to 264 atoms): 88 to 1,060 s each on 16 vCPUs (AMD EPYC).", "r²SCAN+rVV10 single point of a slab in our DFT code (264 atoms): 597 s on 60 vCPUs (Intel Xeon).", "r²SCAN+rVV10 single point of a slab in our DFT code, 2 runs (72 to 192 atoms): 128 to 178 s each on 16 vCPUs (AMD EPYC, Intel Xeon)."]}